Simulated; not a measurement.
{"title": "Ordered monolayers of R–SH (R = benzyl) on bare TiN(100)", "method": "Plane-wave PAW DFT in VASP 6.6.1, at 0 K with no vibrations. rev-vdW-DF2 relaxed the structures, and r²SCAN+rVV10, optB88-vdW and BEEF-vdW are single points on those. The three vdW-DFs use VASP's recommended PAW datasets at 500 eV, and r²SCAN+rVV10 harder ones at 600 eV. The single points have real-space projectors, a dipole correction and on a metal a finer mesh of k-points than the relaxations. Smearing is Gaussian, of 0.15 eV on a metal and otherwise 0.03, and energies are extrapolated to none. At each density, rigid molecules with extended chains were packed from random starts, the learned potential PET-MAD-S with D3 relaxed and varied the best of those, and DFT relaxed the lowest few. The free molecule is the lowest of up to four conformers, with its chain extended. Further searches started with a ring lying flat on the face, and at each density also with an upright molecule beside it. That one had to stay bound to the face.", "known_errors": "This kind of calculation missed our marks against measured monolayers, each of which was compared at its measured density, or else at the one with the lowest energy per molecule. For 33 layers the change of work function was off by 0.5 to 0.6 eV (69 to 87%, by the functional), mostly too negative, which is about as poor as guessing one value. Only 8 of those were measured from a clean face, and there rev-vdW-DF2 was off by 0.4 eV (56%). The tilts of 22 were off by 23° (109%), mostly too large. The thicknesses of 13 were off by 18%, and the densities of 18 by 19%, both mostly too small. The energies are unchecked. A second, harder search of 55 random layers found a packing over 0.1 eV lower for 3 of them, by up to 0.3 eV (16%). It moved their changes of work function, which depend strongly on the packing, by about 0.14 eV (12%) on average, and by up to 1.6 eV. Finer k-points moved 16 layers' energies by at most 0.02 eV (0.3% on average). The layer is a perfect crystal with at most three molecules in its cell, on a flat face. So small a cell can space the heads unevenly, which overstates a layer's crowding. A real layer has disordered chains, domains and pinholes, and may rebuild the face, as thiolates do on Cu, Ag and Au by binding adatoms. The search started from the stated form of the head, with acidic protons free to move, so another form may be lower. No barrier to forming the layer, or to its falling apart, was calculated. The energies leave out the entropy that a gas loses on binding, and any solvent, so they don't by themselves say which density forms. ", "face": {"name": "bare TiN(100)", "made": "The slab was cut from the bulk crystal, with 4 atomic layers. The lowest 2 are held at the bulk's places. It keeps the lattice constants of r²SCAN+rVV10, and was relaxed again in each layer's own cell."}, "molecule": {"formula": "C₇H₈S", "smiles": "SCc1ccccc1", "R": "benzyl"}, "equation": "R–SH → RS* + ½ H₂", "notation": "* marks what is on the face, and a negative energy is downhill from the clean face and the gas. A tilt is from the face's normal, and the thickness runs from the clean face's highest atom to each molecule's highest, both other than H, and is averaged over the cell's molecules. The change of work function is that of the vacuum level over the face, against that under the slab.", "layers": [{"molecules_per_nm²": 4.48, "area_per_molecule_Å²": 22.3, "molecules_in_the_cell": 2, "k_points": "4×10", "energy_of_the_equation_per_molecule_eV": {"rev-vdW-DF2": -1.49, "r²SCAN+rVV10": -1.67, "optB88-vdW": -1.74, "BEEF-vdW": -1.12}, "energy_per_area_in_rev-vdW-DF2_eV_per_nm²": -6.7, "change_of_work_function_eV": {"rev-vdW-DF2": 1.17, "r²SCAN+rVV10": 1.4, "optB88-vdW": 1.21, "BEEF-vdW": 1.32}, "work_function_of_the_clean_slab_eV": {"rev-vdW-DF2": 3.18, "r²SCAN+rVV10": 2.79, "optB88-vdW": 3.19, "BEEF-vdW": 3.14}, "tilt_of_each_tail_degrees": [16, 20], "thickness_Å": 7.1, "each_molecule's_bonds_to_the_face_Å": ["S–Ti 2.56, S–Ti 2.69", "S–Ti 2.40"], "packings_relaxed_with_the_potential": 80, "DFT's_other_packings_above_it_eV_per_molecule": [0.0, 0.06]}, {"molecules_per_nm²": 3.74, "area_per_molecule_Å²": 26.8, "molecules_in_the_cell": 1, "k_points": "7×10", "energy_of_the_equation_per_molecule_eV": {"rev-vdW-DF2": -1.56, "r²SCAN+rVV10": -1.74, "optB88-vdW": -1.8, "BEEF-vdW": -1.17}, "energy_per_area_in_rev-vdW-DF2_eV_per_nm²": -5.8, "change_of_work_function_eV": {"rev-vdW-DF2": 0.89, "r²SCAN+rVV10": 1.08, "optB88-vdW": 0.93, "BEEF-vdW": 1.03}, "work_function_of_the_clean_slab_eV": {"rev-vdW-DF2": 3.2, "r²SCAN+rVV10": 2.8, "optB88-vdW": 3.2, "BEEF-vdW": 3.15}, "tilt_of_each_tail_degrees": [48], "thickness_Å": 6.2, "each_molecule's_bonds_to_the_face_Å": ["S–Ti 2.60, S–Ti 2.65"], "packings_relaxed_with_the_potential": 57, "DFT's_other_packings_above_it_eV_per_molecule": [0.13, 0.13]}, {"molecules_per_nm²": 3.2, "area_per_molecule_Å²": 31.2, "molecules_in_the_cell": 2, "k_points": "5×6", "energy_of_the_equation_per_molecule_eV": {"rev-vdW-DF2": -1.56, "r²SCAN+rVV10": -1.74, "optB88-vdW": -1.79, "BEEF-vdW": -1.25}, "energy_per_area_in_rev-vdW-DF2_eV_per_nm²": -5.0, "change_of_work_function_eV": {"rev-vdW-DF2": 0.95, "r²SCAN+rVV10": 1.14, "optB88-vdW": 0.99, "BEEF-vdW": 1.08}, "work_function_of_the_clean_slab_eV": {"rev-vdW-DF2": 3.18, "r²SCAN+rVV10": 2.79, "optB88-vdW": 3.19, "BEEF-vdW": 3.14}, "tilt_of_each_tail_degrees": [49, 57], "thickness_Å": 6.0, "each_molecule's_bonds_to_the_face_Å": ["S–Ti 2.60, S–Ti 2.67", "S–Ti 2.57, S–Ti 2.67"], "packings_relaxed_with_the_potential": 66, "DFT's_other_packings_above_it_eV_per_molecule": [0.01, 0.01, 0.02]}], "between_the_densities": {"molecules_per_nm²_with_the_lowest_energy_per_molecule": {"rev-vdW-DF2": 3.74, "r²SCAN+rVV10": 3.74, "optB88-vdW": 3.74, "BEEF-vdW": 3.2}, "one_density_is_within_0.05_eV_of_the_lowest_in_every_method": true, "energy_of_each_added_molecule_eV": {"from 3.20 to 3.74 per nm²": {"rev-vdW-DF2": -1.6, "r²SCAN+rVV10": -1.7, "optB88-vdW": -1.9, "BEEF-vdW": -0.7}, "from 3.74 to 4.48 per nm²": {"rev-vdW-DF2": -1.1, "r²SCAN+rVV10": -1.4, "optB88-vdW": -1.4, "BEEF-vdW": -0.8}}, "note": "An added molecule's energy is a small difference between two layers, which magnifies their errors several times."}, "structure_of_one_layer": {"molecules_per_nm²": 4.48, "cell_Å": [[-0.0, 10.77, 0.0], [-4.142, -0.828, 0.0], [0.0, 0.0, 30.0]], "atoms_Å": ["Ti -0.41 2.07 1.00 held", "N -2.49 1.66 1.00 held", "Ti -2.49 1.66 3.11 held", "N -0.41 2.07 3.11 held", "Ti -0.42 2.07 5.22", "N -2.49 1.66 5.25", "Ti -2.49 1.67 7.45", "N -2.87 3.76 7.37", "Ti -2.90 3.73 1.00 held", "N -0.83 4.14 1.00 held", "Ti -0.83 4.14 3.11 held", "N -2.90 3.73 3.11 held", "Ti -2.88 3.72 5.24", "N -0.81 4.14 5.25", "Ti -0.79 4.14 7.27", "N -1.16 6.19 7.28", "Ti -3.73 7.87 1.00 held", "N -1.66 8.28 1.00 held", "Ti -1.66 8.28 3.11 held", "N -3.73 7.87 3.11 held", "Ti -3.74 7.86 5.22", "N -1.67 8.28 5.27", "Ti -1.68 8.25 7.37", "N -2.09 -0.42 7.39", "Ti -2.07 -0.41 1.00 held", "N 0.00 0.00 1.00 held", "Ti 0.00 0.00 3.11 held", "N -2.07 -0.41 3.11 held", "Ti -2.08 -0.41 5.25", "N -0.01 -0.00 5.25", "Ti -0.02 0.00 7.26", "N -0.43 2.05 7.29", "Ti -1.24 6.21 1.00 held", "N -3.31 5.80 1.00 held", "Ti -3.31 5.80 3.11 held", "N -1.24 6.21 3.11 held", "Ti -1.23 6.22 5.23", "N -3.30 5.80 5.26", "Ti -3.29 5.82 7.37", "N -3.79 7.90 7.28", "S -2.70 7.04 9.54", "C -1.53 5.98 10.51", "C -1.95 5.92 11.95", "C -1.67 6.99 12.81", "C -2.04 6.93 14.15", "C -2.68 5.80 14.65", "C -2.97 4.73 13.80", "C -2.60 4.79 12.46", "H -0.53 6.43 10.40", "H -1.52 4.97 10.07", "H -1.15 7.88 12.42", "H -1.81 7.77 14.81", "H -2.97 5.75 15.71", "H -3.49 3.85 14.18", "H -2.81 3.95 11.79", "S -2.89 1.92 9.80", "C -3.46 0.27 10.32", "C -3.94 0.17 11.75", "C -3.88 -1.08 12.39", "C -4.35 -1.24 13.69", "C -4.90 -0.15 14.37", "C -4.96 1.10 13.75", "C -4.48 1.25 12.44", "H -2.66 -0.47 10.14", "H -4.33 0.01 9.65", "H -3.45 -1.93 11.85", "H -4.28 -2.22 14.17", "H -5.28 -0.27 15.39", "H -5.38 1.95 14.27", "H -4.54 2.23 11.96"]}, "run_times": ["rev-vdW-DF2 relaxation of a molecule in VASP, with the learned potential PET-MAD-S choosing the steps, 2 runs (16 atoms): 227 to 473 s each on 32 vCPUs (AMD EPYC).", "single points of a molecule in VASP, in rev-vdW-DF2, optB88-vdW, BEEF-vdW (16 atoms): 255 s on 32 vCPUs (AMD EPYC).", "single points of a molecule in VASP, in r²SCAN+rVV10 (16 atoms): 181 s on 32 vCPUs (AMD EPYC).", "rev-vdW-DF2 relaxation of a molecule in VASP, with the learned potential PET-MAD-S choosing the steps (2 atoms): 160 s on 8 vCPUs (AMD EPYC).", "single points of a molecule in VASP, in rev-vdW-DF2, optB88-vdW, BEEF-vdW (2 atoms): 206 s on 8 vCPUs (AMD EPYC).", "single points of a molecule in VASP, in r²SCAN+rVV10 (2 atoms): 183 s on 8 vCPUs (AMD EPYC).", "search over packings with the learned potential PET-MAD-S and D3, 5 runs (70 to 86 atoms): 371 to 749 s each on 32 vCPUs (AMD EPYC, Intel Xeon).", "rev-vdW-DF2 relaxation in VASP, with the learned potential PET-MAD-S choosing the steps, 9 runs (56 to 86 atoms): 1,119 to 3,425 s each on 32 vCPUs (AMD EPYC, Intel Xeon).", "rev-vdW-DF2 relaxation in VASP, with the learned potential PET-MAD-S choosing the steps, 8 runs (24 to 40 atoms): 766 to 2,235 s each on 16 vCPUs (AMD EPYC).", "single points in VASP, in rev-vdW-DF2, optB88-vdW, BEEF-vdW, 4 runs (56 to 86 atoms): 1,484 to 2,854 s each on 32 vCPUs (AMD EPYC, Intel Xeon).", "single points in VASP, in rev-vdW-DF2, optB88-vdW, BEEF-vdW, 4 runs (24 to 40 atoms): 1,840 to 3,334 s each on 16 vCPUs (AMD EPYC, Intel Xeon).", "single points in VASP, in r²SCAN+rVV10, 6 runs (24 to 86 atoms): 1,775 to 8,243 s each on 32 vCPUs (AMD EPYC, Intel Xeon).", "single points in VASP, in rev-vdW-DF2, with spin, 2 runs (70 to 86 atoms): 610 to 1,336 s each on 32 vCPUs (AMD EPYC).", "search over packings with the learned potential PET-MAD-S and D3, 2 runs (39 atoms): 192 to 220 s each on 16 vCPUs (AMD EPYC, Intel Xeon).", "single points in VASP, in rev-vdW-DF2, with spin (39 atoms): 667 s on 16 vCPUs (AMD EPYC)."]}